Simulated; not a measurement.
{"material": "Fm-3m NaBr(110) on I4/mmm Bi₂O₂Se(103)", "family": "junctions of semiconductors and insulators", "design": {"substrate": "Bi2O2Se", "film": "NaBr", "fit": 1}, "method": "One abrupt interface between two stoichiometric slabs in vacuum, at 0 K, with the film strained to the substrate. Indices are on the axes of each space group's standard setting. Each crystal was relaxed beforehand in r²SCAN+rVV10 in VASP. The learned potential PET-MAD ranked its faces and endings, and with D3 chose the arrangement, and but for magnetic metals and some other magnets set the film's thinning and inner displacements and each slab's far face, which DFT holds as they are. r²SCAN+rVV10 in our DFT code (PAW, 480 eV, dipole correction) relaxed up to 6 Å on each side of the interface, and the same atoms of each slab alone, for up to three pairs of endings. The values are those of the pair with the highest work of separation less the cost of its two cuts, which is the potential's less what the bare slabs gain in DFT. Band edges are those of the unstrained bulk crystals in HSE06, plus any spin–orbit shift, lined up by the atoms' potentials in each slab's middle, and followed to the interface along any field there. The spin–orbit shifts of Bi₂O₂Se are HSE06's own, on that build. They're how far the whole zone's edges move, against the mean potential, when the coupling is turned on. The spin–orbit shifts of NaBr are from r²SCAN in VASP.", "check_against_measurements": {"summary": "The valence offsets were compared with published measurements on 103 pairs, whatever face was measured, and the conduction offsets on 40, many of them derived from measured gaps. They were 0.91 and 0.93 eV off (root mean square). Half of the valence offsets were within 0.38 eV, but 19 missed by over 1 eV, and the worst by 3.9 eV. Sorted afterwards, those with a face that is said to be made neutral by a partly filled plane, or with a warning of a field, did no better than predicting no change, and those with a gap of over 6 eV were about 1.2 eV off. The work and the dipole are unchecked. About a fifth of the library was added after this comparison: most of its magnets, ordered alloys and semimetals, every crystal of over 24 atoms, and those with Pr, Nd or a noble gas.", "properties": {"valence offset": {"bar": "missed, with a mean error in a change of 0.92 eV, against a bar of 0.35 and 1.76 for predicting no change", "least_change_taken_as_resolved": "0.95 eV"}, "conduction offset": {"bar": "missed, with a mean error in a change of 0.70 eV, against a bar of 0.35 and 1.42 for predicting no change", "least_change_taken_as_resolved": "0.95 eV"}}}, "known_limit": "Our DFT code often warns that a k-mesh, which is shifted off Γ, lacks the crystal's symmetry. For 107 bulk crystals with that warning, the HSE06 gaps were within 0.1 eV of VASP's. Its effect on the slabs is untested.", "warnings": ["Nothing tests how far the two crystals would react in time, or whether this interface could be grown. Other faces, endings or oxygen contents can give very different values."], "caution": "Some of these results are doubtful; see the notes after them.", "substrate": {"formula": "Bi2O2Se", "space_group": "I4/mmm", "lattice_lengths_A": [3.884, 3.884, 12.224], "face": "(103)", "cells_in_the_ending": 1, "outer_planes_before_relaxing": "O, BiSe at 0.6 Å, Bi at 0.9 Å, O at 1.4 Å", "on_the_relaxed_bare_face": "each element's outermost atom lies at a depth of 0.0 Å for O, 0.6 Å for Bi and 0.8 Å for Se", "hse06_gap_eV": 0.86, "r2scan_rvv10_gap_without_spin_orbit_coupling_eV": 0.85, "spin_orbit_coupling_included": true, "bare_ionisation_energy_eV": 5.47, "bare_electron_affinity_eV": 4.62}, "film": {"formula": "NaBr", "space_group": "Fm-3m", "lattice_lengths_A": [5.89, 5.89, 5.89], "face": "(110)", "cells_in_the_ending": 1, "outer_planes_before_relaxing": "NaBr, NaBr at 2.1 Å", "on_the_relaxed_bare_face": "each element's outermost atom lies at a depth of 0.0 Å for Br and 0.2 Å for Na", "note": "The lattice lengths are the unstrained crystal's, and the bare levels the strained film's.", "hse06_gap_eV": 5.34, "r2scan_rvv10_gap_without_spin_orbit_coupling_eV": 5.01, "spin_orbit_coupling_included": true, "bare_ionisation_energy_eV": 6.97, "bare_electron_affinity_eV": 1.63}, "fit": "4 cells of NaBr(110) on 3 of Bi₂O₂Se(103), with [1-11] along [3-3-1], in 98.4 Å² and 192 atoms; the film is strained by +1.4% and −1.1% in the plane and −0.3% along its normal", "values": {"valence_offset_eV": -1.28, "conduction_offset_eV": 3.21, "work_of_separation_J_per_m2": 0.41, "shortest_distance_across_A": 2.33, "interface_dipole_eV": 0.22, "alignment": "straddling (type I), with the lower conduction edge in Bi₂O₂Se and the higher valence edge in Bi₂O₂Se"}, "standard_errors": {}, "definitions": {"valence_offset_eV": "The film's valence edge less the substrate's.", "conduction_offset_eV": "The film's conduction edge less the substrate's.", "work_of_separation_J_per_m2": "The energy to part the interface into two relaxed slabs, with the film still strained.", "shortest_distance_across_A": "The shortest distance between an atom of the substrate and one of the film.", "interface_dipole_eV": "How far joining raises the film's levels against the substrate's, from where a common vacuum level puts them."}, "search": ["the learned potential PET-MAD, with D3's dispersion, relaxed 32 placings, and has a work of separation of 0.44 J/m² for this one", "Bi₂O₂Se ends, before relaxing and in one cell of its face, in O, BiSe at 0.6 Å, Bi at 0.9 Å, O at 1.4 Å", "NaBr ends, before relaxing and in one cell of its face, in NaBr, NaBr at 2.1 Å"], "other_endings": [], "bonding": "shortest distance across 2.33 Å (Na–O, the film's atom first); contacts within 1.17 times their covalent radii and 0.7 Å of both atoms' shortest: Na–O 3.0 per nm² at 2.33–2.70 Å, Br–Bi 1.0 per nm² at 3.12 Å, Na–Se 2.0 per nm² at 3.24–3.25 Å", "structure": {"cell_A": [[-5.827, -8.444, 0.0], [5.827, -8.444, 0.0], [0.0, 0.0, 53.76]], "symbols": "O Bi Se Bi O O Bi Se Bi O O Bi Se Bi O O Bi Se Bi O O Bi Se Bi O O Bi Se Bi O O Bi Se Bi O O Bi Se Bi O O Bi Se Bi O O Bi Se Bi O O Bi Se Bi O O Bi Se Bi O O Bi Se Bi O O Bi Se Bi O O Bi Se Bi O O Bi Se Bi O O Bi Se Bi O O Bi Se Bi O O Bi Se Bi O O Bi Se Bi O O Bi Se Bi O O Bi Se Bi O O Bi Se Bi O O Bi Se Bi O Na Br Na Br Na Br Na Br Na Br Na Br Na Br Na Br Na Br Na Br Na Br Na Br Na Br Na Br Na Br Na Br Na Br Na Br Na Br Na Br Na Br Na Br Na Br Na Br Na Br Na Br Na Br Na Br Na Br Na Br Na Br Na Br Na Br Na Br Na Br Na Br", "substrate_atoms": 120, "positions_from_the_learned_potential_A": [[-0.03, -1.76, 6.94], [-0.02, -4.0, 7.47], [-1.95, -6.45, 7.73], [3.8, -9.37, 7.77], [-1.96, -3.07, 8.28], [-0.01, -4.31, 9.66], [-0.0, -6.6, 10.07], [0.03, -0.81, 10.3], [-1.95, -3.46, 10.62], [-1.95, -5.65, 11.08], [-0.0, -7.04, 12.45], [3.88, -9.29, 12.98], [-0.0, -3.49, 13.15], [-1.94, -6.13, 13.32], [-1.94, -8.38, 13.85], [3.88, -9.72, 15.26], [-1.94, -3.53, 15.79], [-0.0, -6.17, 15.96], [-0.0, -0.36, 16.13], [-0.0, -2.62, 16.66], [-1.94, -3.96, 18.07], [-1.94, -6.21, 18.61], [3.88, -8.85, 18.77], [-0.0, -3.04, 18.94], [-0.0, -5.3, 19.48], [-1.94, -6.64, 20.88], [-0.0, -0.44, 21.42], [-1.94, -3.08, 21.59], [-0.0, -5.72, 21.75], [-0.0, -7.98, 22.29], [0.0, -0.88, 23.68], [-0.0, -3.07, 24.21], [-2.01, -5.72, 24.71], [0.07, -8.47, 24.6], [3.88, -10.64, 25.12], [0.04, -3.54, 26.5], [0.27, -5.67, 26.92], [-1.91, -8.51, 27.15], [3.84, -10.6, 27.31], [-1.4, -5.28, 28.36], [-1.97, -10.2, 6.94], [-1.97, -12.44, 7.47], [1.93, -6.45, 7.73], [-3.96, -9.37, 7.77], [1.92, -3.07, 8.28], [-1.95, -12.75, 9.66], [3.88, -6.6, 10.07], [-1.92, -9.25, 10.3], [1.93, -3.46, 10.62], [1.93, -5.65, 11.08], [3.88, -7.04, 12.45], [-3.88, -9.29, 12.98], [-1.94, -11.93, 13.15], [1.94, -6.13, 13.32], [1.94, -8.38, 13.85], [-3.88, -9.72, 15.26], [1.94, -3.53, 15.79], [3.88, -6.17, 15.96], [-1.94, -8.81, 16.13], [-1.94, -11.06, 16.66], [1.94, -3.96, 18.07], [1.94, -6.21, 18.61], [-3.88, -8.85, 18.77], [-1.94, -11.49, 18.94], [-1.94, -13.74, 19.48], [1.94, -6.64, 20.88], [-1.94, -8.89, 21.42], [1.94, -3.08, 21.59], [3.88, -5.72, 21.75], [3.88, -7.98, 22.29], [-1.95, -9.31, 23.69], [-1.9, -11.55, 24.15], [1.93, -5.8, 24.3], [3.81, -8.33, 24.55], [-3.89, -10.65, 25.06], [-1.87, -11.95, 26.37], [-1.86, -14.06, 27.02], [1.98, -8.61, 26.99], [-3.87, -10.98, 27.31], [2.06, -4.81, 27.75], [1.91, -10.2, 6.94], [1.92, -12.44, 7.47], [-0.01, -14.9, 7.73], [-0.08, -9.37, 7.77], [-0.02, -11.51, 8.28], [1.93, -12.75, 9.66], [-3.89, -6.6, 10.07], [1.97, -9.25, 10.3], [-0.01, -11.91, 10.62], [-0.01, -14.09, 11.08], [-3.88, -7.04, 12.45], [-0.0, -9.29, 12.98], [1.94, -11.93, 13.15], [-0.0, -14.57, 13.32], [-0.0, -16.82, 13.85], [-0.0, -9.72, 15.26], [-0.0, -11.97, 15.79], [-3.88, -6.17, 15.96], [1.94, -8.81, 16.13], [1.94, -11.06, 16.66], [-0.0, -12.4, 18.07], [-0.0, -14.65, 18.61], [-0.0, -8.85, 18.77], [1.94, -11.49, 18.94], [1.94, -13.74, 19.48], [-0.0, -15.08, 20.88], [1.94, -8.89, 21.42], [-0.0, -11.53, 21.59], [-3.88, -5.72, 21.75], [-3.88, -7.98, 22.29], [1.96, -9.32, 23.65], [1.94, -11.72, 24.34], [-0.01, -14.2, 24.4], [-3.89, -8.4, 24.57], [0.03, -10.69, 25.07], [1.91, -12.1, 26.57], [-3.19, -6.0, 27.46], [-0.05, -0.2, 27.28], [0.11, -11.21, 27.38], [-0.54, -13.12, 28.36], [-0.98, -3.22, 46.58], [1.94, -11.67, 46.82], [1.94, -9.56, 44.8], [4.85, -9.56, 44.67], [-0.98, -3.22, 42.6], [1.93, -11.67, 42.65], [1.93, -9.56, 40.55], [4.85, -9.56, 40.55], [-0.98, -3.23, 38.48], [1.93, -11.67, 38.48], [1.93, -9.56, 36.4], [4.85, -9.56, 36.4], [-0.98, -3.21, 34.31], [1.93, -11.61, 34.28], [1.93, -9.44, 32.14], [4.83, -9.61, 32.1], [-1.04, -3.7, 30.18], [1.91, -11.55, 30.07], [4.85, -7.45, 46.58], [1.94, -7.45, 46.82], [1.94, -5.33, 44.8], [-0.98, -13.78, 44.67], [4.84, -7.45, 42.6], [1.93, -7.45, 42.65], [1.93, -5.34, 40.55], [-0.98, -13.78, 40.55], [4.85, -7.45, 38.48], [1.93, -7.45, 38.48], [1.93, -5.34, 36.4], [-0.98, -13.78, 36.4], [4.83, -7.52, 34.35], [1.93, -7.46, 34.35], [1.93, -5.32, 32.33], [-0.96, -13.88, 32.36], [4.93, -7.43, 30.16], [1.99, -7.24, 30.26], [-0.98, -11.67, 46.58], [1.94, -3.23, 46.82], [-3.89, -9.56, 44.8], [-0.98, -9.56, 44.67], [-0.98, -11.67, 42.6], [1.93, -3.23, 42.65], [-3.9, -9.56, 40.55], [-0.98, -9.56, 40.55], [-0.98, -11.67, 38.48], [1.93, -3.23, 38.48], [-3.9, -9.56, 36.4], [-0.98, -9.56, 36.4], [-0.98, -11.65, 34.33], [1.94, -3.19, 34.33], [-3.91, -9.44, 32.26], [-0.98, -9.58, 32.09], [-1.11, -12.02, 30.37], [1.83, -3.08, 30.38], [-0.98, -7.45, 46.58], [-3.89, -7.45, 46.82], [1.94, -13.78, 44.8], [-0.98, -5.34, 44.67], [-0.98, -7.45, 42.6], [-3.9, -7.45, 42.65], [1.93, -13.78, 40.55], [-0.98, -5.34, 40.55], [-0.98, -7.45, 38.48], [-3.9, -7.45, 38.48], [1.93, -13.78, 36.4], [-0.98, -5.34, 36.4], [-0.98, -7.51, 34.34], [-3.9, -7.43, 34.33], [1.94, -13.69, 32.29], [-1.0, -5.42, 32.34], [-0.92, -7.36, 30.05], [-3.84, -7.19, 30.2]], "relaxed_positions_A": [[-0.03, -1.76, 6.94], [-0.02, -4.0, 7.47], [-1.95, -6.45, 7.73], [3.8, -9.37, 7.77], [-1.96, -3.07, 8.28], [-0.01, -4.31, 9.66], [-0.0, -6.6, 10.07], [0.03, -0.81, 10.3], [-1.95, -3.46, 10.62], [-1.95, -5.65, 11.08], [0.0, -7.04, 12.45], [3.88, -9.29, 12.98], [0.0, -3.49, 13.15], [-1.94, -6.13, 13.32], [-1.94, -8.38, 13.85], [3.88, -9.72, 15.26], [-1.94, -3.53, 15.79], [0.0, -6.17, 15.96], [0.0, -0.36, 16.13], [0.0, -2.62, 16.66], [-1.94, -3.96, 18.07], [-1.94, -6.21, 18.61], [3.88, -8.85, 18.77], [0.0, -3.04, 18.94], [0.0, -5.3, 19.48], [-1.94, -6.64, 20.88], [0.0, -0.44, 21.42], [-1.94, -3.08, 21.59], [0.0, -5.72, 21.75], [0.0, -7.98, 22.29], [0.0, -0.88, 23.68], [0.0, -3.06, 24.22], [-2.01, -5.73, 24.73], [0.07, -8.46, 24.59], [3.89, -10.65, 25.12], [0.04, -3.54, 26.5], [0.29, -5.66, 26.93], [-1.92, -8.52, 27.19], [3.84, -10.62, 27.3], [-1.4, -5.29, 28.37], [-1.97, -10.2, 6.94], [-1.97, -12.44, 7.47], [1.93, -6.45, 7.73], [-3.96, -9.37, 7.77], [1.92, -3.07, 8.28], [-1.95, -12.75, 9.66], [3.88, -6.6, 10.07], [-1.92, -9.25, 10.3], [1.93, -3.46, 10.62], [1.93, -5.65, 11.08], [3.88, -7.04, 12.45], [-3.88, -9.29, 12.98], [-1.94, -11.93, 13.15], [1.94, -6.13, 13.32], [1.94, -8.38, 13.85], [-3.88, -9.72, 15.26], [1.94, -3.53, 15.79], [3.88, -6.17, 15.96], [-1.94, -8.81, 16.13], [-1.94, -11.06, 16.66], [1.94, -3.96, 18.07], [1.94, -6.21, 18.61], [-3.88, -8.85, 18.77], [-1.94, -11.49, 18.94], [-1.94, -13.74, 19.48], [1.94, -6.64, 20.88], [-1.94, -8.89, 21.42], [1.94, -3.08, 21.59], [3.88, -5.72, 21.75], [3.88, -7.98, 22.29], [-1.95, -9.31, 23.69], [-1.9, -11.54, 24.15], [1.94, -5.8, 24.32], [3.8, -8.33, 24.55], [-3.89, -10.65, 25.07], [-1.86, -11.95, 26.37], [-1.86, -14.04, 27.04], [1.99, -8.62, 26.99], [-3.87, -10.96, 27.31], [2.07, -4.82, 27.76], [1.91, -10.2, 6.94], [1.92, -12.44, 7.47], [-0.01, -14.9, 7.73], [-0.08, -9.37, 7.77], [-0.02, -11.51, 8.28], [1.93, -12.75, 9.66], [-3.89, -6.6, 10.07], [1.97, -9.25, 10.3], [-0.01, -11.91, 10.62], [-0.01, -14.09, 11.08], [-3.88, -7.04, 12.45], [0.0, -9.29, 12.98], [1.94, -11.93, 13.15], [0.0, -14.57, 13.32], [0.0, -16.82, 13.85], [0.0, -9.72, 15.26], [0.0, -11.97, 15.79], [-3.88, -6.17, 15.96], [1.94, -8.81, 16.13], [1.94, -11.06, 16.66], [0.0, -12.4, 18.07], [0.0, -14.65, 18.61], [0.0, -8.85, 18.77], [1.94, -11.49, 18.94], [1.94, -13.74, 19.48], [0.0, -15.08, 20.88], [1.94, -8.89, 21.42], [0.0, -11.53, 21.59], [-3.88, -5.72, 21.75], [-3.88, -7.98, 22.29], [1.96, -9.33, 23.65], [1.94, -11.69, 24.34], [-0.0, -14.2, 24.4], [-3.9, -8.39, 24.56], [0.02, -10.68, 25.07], [1.9, -12.08, 26.57], [-3.16, -6.0, 27.44], [-0.04, -0.21, 27.26], [0.1, -11.18, 27.38], [-0.55, -13.09, 28.38], [-0.98, -3.22, 46.61], [1.93, -11.67, 46.85], [1.94, -9.55, 44.83], [4.85, -9.56, 44.69], [-0.98, -3.22, 42.62], [1.93, -11.67, 42.67], [1.93, -9.56, 40.58], [4.84, -9.56, 40.58], [-0.98, -3.22, 38.5], [1.93, -11.67, 38.5], [1.93, -9.56, 36.43], [4.84, -9.56, 36.43], [-0.98, -3.2, 34.32], [1.93, -11.61, 34.32], [1.93, -9.43, 32.14], [4.83, -9.59, 32.15], [-1.03, -3.75, 30.17], [1.93, -11.55, 30.09], [4.85, -7.44, 46.61], [1.93, -7.45, 46.85], [1.94, -5.33, 44.83], [-0.98, -13.78, 44.69], [4.84, -7.44, 42.62], [1.93, -7.45, 42.67], [1.93, -5.34, 40.58], [-0.98, -13.78, 40.58], [4.84, -7.45, 38.5], [1.93, -7.45, 38.5], [1.93, -5.34, 36.43], [-0.98, -13.78, 36.43], [4.83, -7.53, 34.36], [1.92, -7.46, 34.38], [1.92, -5.32, 32.34], [-0.96, -13.87, 32.39], [4.93, -7.45, 30.16], [1.99, -7.23, 30.27], [-0.98, -11.67, 46.61], [1.93, -3.23, 46.85], [-3.89, -9.55, 44.83], [-0.98, -9.56, 44.69], [-0.98, -11.67, 42.62], [1.93, -3.23, 42.67], [-3.9, -9.56, 40.58], [-0.98, -9.56, 40.58], [-0.98, -11.67, 38.5], [1.93, -3.22, 38.5], [-3.9, -9.56, 36.43], [-0.98, -9.56, 36.43], [-0.98, -11.64, 34.34], [1.94, -3.19, 34.37], [-3.9, -9.43, 32.27], [-0.98, -9.58, 32.11], [-1.1, -12.02, 30.37], [1.82, -3.08, 30.4], [-0.98, -7.44, 46.61], [-3.89, -7.45, 46.85], [1.94, -13.78, 44.83], [-0.98, -5.33, 44.69], [-0.98, -7.44, 42.62], [-3.9, -7.45, 42.67], [1.93, -13.78, 40.58], [-0.98, -5.34, 40.58], [-0.98, -7.45, 38.5], [-3.9, -7.45, 38.5], [1.93, -13.78, 36.43], [-0.98, -5.34, 36.43], [-0.98, -7.52, 34.34], [-3.9, -7.44, 34.37], [1.93, -13.68, 32.3], [-1.0, -5.42, 32.37], [-0.94, -7.35, 30.04], [-3.85, -7.2, 30.24]], "largest_force_eV_per_A": 0.065}, "notes_on_the_results": {"warnings": ["The comparison with measurements had no search of the whole zone, and took every spin–orbit shift from r²SCAN, so it doesn't test how the edges of Bi₂O₂Se are found here."]}, "run_times": ["structure search with the learned potential PET-MAD and D3 (192 atoms): 357 s on 16 vCPUs (Intel Xeon).", "r²SCAN+rVV10 potentials and edges of a bulk crystal in our DFT code, 2 runs (2 to 5 atoms): 4 to 5 s each on 16 vCPUs (AMD EPYC).", "HSE06 band edges of a bulk crystal in our DFT code, 2 runs (2 to 5 atoms): 5 to 6 s each on 16 vCPUs (AMD EPYC).", "r²SCAN+rVV10 relaxation of a slab in our DFT code, 3 runs (72 to 192 atoms): 21 to 372 s each on 16 vCPUs (AMD EPYC).", "r²SCAN+rVV10 single point of a slab in our DFT code, 3 runs (72 to 192 atoms): 22 to 256 s each on 16 vCPUs (AMD EPYC, Intel Xeon).", "HSE06 band edges of Bi₂O₂Se, at listed points and over the zone, in our DFT code (5 atoms): 14 s on 16 vCPUs (AMD EPYC).", "HSE06 band edges of Bi₂O₂Se over the zone, without and with spin–orbit coupling, each started from r²SCAN, in our DFT code (5 atoms): 34 s on 16 vCPUs (Intel Xeon).", "HSE06 band edges of NaBr, at listed points and over the zone, in our DFT code (2 atoms): 8 s on 16 vCPUs (AMD EPYC)."]}